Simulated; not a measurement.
{"series": "Ordered monolayers: R–NH₂ → RNH₂*; bare monoclinic HfO₂(-111); 2.29 molecules per nm²", "what_changes": "the tail", "about": "These values are gathered from the members' own records, and the series may have further members that aren't given here. A pair of members is compared in the methods that have both. The methods disagree on it if two put it in opposite orders, each by more than any stated margin, and it's otherwise too close to tell if one is within that margin. Signs are counted likewise. A percentage is null where the mean size is within the margin. Agreement between methods doesn't show that they're right.", "quantities": [{"quantity": "the energy of the equation, per molecule, in eV", "methods_and_checks": ["Plane-wave PAW DFT in VASP 6.6.1, at 0 K with no vibrations. rev-vdW-DF2 relaxed the structures, and r²SCAN+rVV10, optB88-vdW and BEEF-vdW are single points on those. These calculations missed our marks against measured monolayers, as their changes of work function are off by 69 to 87%, mostly too negative, and their energies are unchecked. A second, harder search of 55 random layers found a packing over 0.1 eV lower for 3 of them, by up to 0.3 eV (16%). It moved their changes of work function, which depend strongly on the packing, by about 0.14 eV (12%) on average, and by up to 1.6 eV."], "members": [{"member": "R = butyl", "rev-vdW-DF2": -1.72, "r²SCAN+rVV10": -1.85, "optB88-vdW": -1.9, "BEEF-vdW": -1.28}, {"member": "R = phenyl", "rev-vdW-DF2": -1.63, "r²SCAN+rVV10": -1.8, "optB88-vdW": -1.83, "BEEF-vdW": -1.22}, {"member": "R = octyl", "rev-vdW-DF2": -1.97, "r²SCAN+rVV10": -2.12, "optB88-vdW": -2.3, "BEEF-vdW": -1.57}, {"member": "R = 1H,1H,2H,2H-perfluorodecyl", "rev-vdW-DF2": -2.11, "r²SCAN+rVV10": -2.4, "optB88-vdW": -2.63, "BEEF-vdW": -1.87}, {"member": "R = dodecyl", "rev-vdW-DF2": -2.33, "r²SCAN+rVV10": -2.49, "optB88-vdW": -2.79, "BEEF-vdW": -1.82}], "agreement": {"margin": 0.1, "all methods": {"on_each_member's_sign": {"agree": 5, "disagree": 0}, "on_each_pair's_order": {"agree": 8, "disagree": 0, "too_close_to_tell": 2}}, "r²SCAN+rVV10 against rev-vdW-DF2": {"on_each_member's_sign": {"agree": 5, "disagree": 0}, "on_each_pair's_order": {"agree": 8, "disagree": 0, "too_close_to_tell": 2}, "mean_difference": -0.18, "mean_absolute_difference_as_percent_of_the_mean_size": 9.2, "mean_absolute_difference_in_changes_between_members_as_percent_of_their_mean_size": 19.0}, "optB88-vdW against rev-vdW-DF2": {"on_each_member's_sign": {"agree": 5, "disagree": 0}, "on_each_pair's_order": {"agree": 9, "disagree": 0, "too_close_to_tell": 1}, "mean_difference": -0.338, "mean_absolute_difference_as_percent_of_the_mean_size": 17.3, "mean_absolute_difference_in_changes_between_members_as_percent_of_their_mean_size": 52.5}, "BEEF-vdW against rev-vdW-DF2": {"on_each_member's_sign": {"agree": 5, "disagree": 0}, "on_each_pair's_order": {"agree": 8, "disagree": 0, "too_close_to_tell": 2}, "mean_difference": 0.4, "mean_absolute_difference_as_percent_of_the_mean_size": 20.5, "mean_absolute_difference_in_changes_between_members_as_percent_of_their_mean_size": 32.4}}}, {"quantity": "the change of work function, in eV", "methods_and_checks": ["Plane-wave PAW DFT in VASP 6.6.1, at 0 K with no vibrations. rev-vdW-DF2 relaxed the structures, and r²SCAN+rVV10, optB88-vdW and BEEF-vdW are single points on those. These calculations missed our marks against measured monolayers, as their changes of work function are off by 69 to 87%, mostly too negative, and their energies are unchecked. A second, harder search of 55 random layers found a packing over 0.1 eV lower for 3 of them, by up to 0.3 eV (16%). It moved their changes of work function, which depend strongly on the packing, by about 0.14 eV (12%) on average, and by up to 1.6 eV."], "members": [{"member": "R = butyl", "rev-vdW-DF2": -1.43, "r²SCAN+rVV10": -1.44, "optB88-vdW": -1.44, "BEEF-vdW": -1.4}, {"member": "R = phenyl", "rev-vdW-DF2": -1.23, "r²SCAN+rVV10": -1.23, "optB88-vdW": -1.24, "BEEF-vdW": -1.21}, {"member": "R = octyl", "rev-vdW-DF2": -1.51, "r²SCAN+rVV10": -1.52, "optB88-vdW": -1.51, "BEEF-vdW": -1.5}, {"member": "R = 1H,1H,2H,2H-perfluorodecyl", "rev-vdW-DF2": -0.65, "r²SCAN+rVV10": -0.65, "optB88-vdW": -0.66, "BEEF-vdW": -0.63}, {"member": "R = dodecyl", "rev-vdW-DF2": -1.7, "r²SCAN+rVV10": -1.72, "optB88-vdW": -1.71, "BEEF-vdW": -1.68}], "agreement": {"margin": 0.3, "all methods": {"on_each_member's_sign": {"agree": 5, "disagree": 0}, "on_each_pair's_order": {"agree": 5, "disagree": 0, "too_close_to_tell": 5}}, "r²SCAN+rVV10 against rev-vdW-DF2": {"on_each_member's_sign": {"agree": 5, "disagree": 0}, "on_each_pair's_order": {"agree": 5, "disagree": 0, "too_close_to_tell": 5}, "mean_difference": -0.008, "mean_absolute_difference_as_percent_of_the_mean_size": 0.6, "mean_absolute_difference_in_changes_between_members_as_percent_of_their_mean_size": 2.1}, "optB88-vdW against rev-vdW-DF2": {"on_each_member's_sign": {"agree": 5, "disagree": 0}, "on_each_pair's_order": {"agree": 5, "disagree": 0, "too_close_to_tell": 5}, "mean_difference": -0.008, "mean_absolute_difference_as_percent_of_the_mean_size": 0.6, "mean_absolute_difference_in_changes_between_members_as_percent_of_their_mean_size": 0.8}, "BEEF-vdW against rev-vdW-DF2": {"on_each_member's_sign": {"agree": 5, "disagree": 0}, "on_each_pair's_order": {"agree": 5, "disagree": 0, "too_close_to_tell": 5}, "mean_difference": 0.02, "mean_absolute_difference_as_percent_of_the_mean_size": 1.5, "mean_absolute_difference_in_changes_between_members_as_percent_of_their_mean_size": 1.7}}}]}